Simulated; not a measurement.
{"series": "Adsorption of compounds of Ru on hydroxylated monoclinic HfO₂(001), with 7.6 bridging OH per nm²", "what_changes": "the ligands", "about": "These values are gathered from the members' own records, and the series may have further members that aren't given here. A pair of members is compared in the methods that have both. The methods disagree on it if two put it in opposite orders, each by more than any stated margin, and it's otherwise too close to tell if one is within that margin. Signs are counted likewise. A percentage is null where the mean size is within the margin. Agreement between methods doesn't show that they're right.", "quantities": [{"quantity": "adsorption energy, in eV", "methods_and_checks": ["Plane-wave PAW DFT, with one adsorbate in a periodic slab's cell. A learned potential proposed the poses, r²SCAN+rVV10 relaxed the best, and the other functionals took its lowest structure, which they relaxed again on metals and left as it was elsewhere, so another form may be lower in them. Each value is for the lowest structure found in which the adsorbate stays whole, counted from the clean slab and the free adsorbate, and is negative for binding. A member that reacted in every start, or in effect in its lowest structure, is missing. Reactions weren't searched for and no barrier was calculated, so a member with no remark on a lower product may be only metastable too. Members can also differ in their cell, as each one's coverage shows, and unlike surfaces in their slab's thickness and in how fully they're ended."], "members": [{"member": "RuO4", "note": "0.9 per nm²; O bonded to the surface's Hf at 2.38 Å, hydrogen-bonded; its class is unchecked against measurements", "r²SCAN+rVV10": -0.76, "rev-vdW-DF2": -0.51, "RPBE-D3": -0.41, "HSE06-D3": -0.69, "ωB97M-V": -0.62}, {"member": "RuCp2", "note": "0.9 per nm²; no bond to the surface; its class is unchecked against measurements", "r²SCAN+rVV10": -0.75, "rev-vdW-DF2": -0.6, "RPBE-D3": -0.74, "HSE06-D3": -0.88, "ωB97M-V": -0.81}, {"member": "Ru(EtCp)2", "note": "0.9 per nm²; no bond to the surface; its class is unchecked against measurements", "r²SCAN+rVV10": -1.1, "rev-vdW-DF2": -0.88, "RPBE-D3": -1.1, "HSE06-D3": -1.27, "ωB97M-V": -1.2}], "agreement": {"margin": 0.05, "all methods": {"on_each_member's_sign": {"agree": 3, "disagree": 0}, "on_each_pair's_order": {"agree": 2, "disagree": 0, "too_close_to_tell": 1}}, "rev-vdW-DF2 against r²SCAN+rVV10": {"on_each_member's_sign": {"agree": 3, "disagree": 0}, "on_each_pair's_order": {"agree": 2, "disagree": 0, "too_close_to_tell": 1}, "mean_difference": 0.207, "mean_absolute_difference_as_percent_of_the_mean_size": 23.8, "mean_absolute_difference_in_changes_between_members_as_percent_of_their_mean_size": 28.6}, "RPBE-D3 against r²SCAN+rVV10": {"on_each_member's_sign": {"agree": 3, "disagree": 0}, "on_each_pair's_order": {"agree": 2, "disagree": 0, "too_close_to_tell": 1}, "mean_difference": 0.12, "mean_absolute_difference_as_percent_of_the_mean_size": 13.8, "mean_absolute_difference_in_changes_between_members_as_percent_of_their_mean_size": 100.0}, "HSE06-D3 against r²SCAN+rVV10": {"on_each_member's_sign": {"agree": 3, "disagree": 0}, "on_each_pair's_order": {"agree": 2, "disagree": 0, "too_close_to_tell": 1}, "mean_difference": -0.0767, "mean_absolute_difference_as_percent_of_the_mean_size": 14.2, "mean_absolute_difference_in_changes_between_members_as_percent_of_their_mean_size": 68.6}, "ωB97M-V against r²SCAN+rVV10": {"on_each_member's_sign": {"agree": 3, "disagree": 0}, "on_each_pair's_order": {"agree": 2, "disagree": 0, "too_close_to_tell": 1}, "mean_difference": -0.00667, "mean_absolute_difference_as_percent_of_the_mean_size": 11.5, "mean_absolute_difference_in_changes_between_members_as_percent_of_their_mean_size": 68.6}}}]}